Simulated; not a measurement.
{"property": "how strain changes a point defect's energies", "host": "β-Si3N4", "formula": "Si3N4", "defect": "Fe on a site of Si", "symbol": "Fe_Si", "method": "Plane-wave PAW DFT, in a supercell of 168 sites with one k-point away from Γ, Gaussian smearing of 0.01 eV and no symmetry, at 0 K and without vibrations, dispersion or spin–orbit coupling. Each charge starts from its own lowest site, structure and spin, which a search of many sites, rebonded shapes and random moves had found in r²SCAN and HSE06, without strain. HSE06 relaxed the atoms to 0.005 eV/Å without strain, and to 0.01 at each strain of the series. DD-r²SCAN and r²SCAN each moved the atoms again, without strain. Each method has its own lattice and elastic constants, and its cutoff's middle is 510 eV in HSE06, 570 eV in DD-r²SCAN and 570 eV in r²SCAN. DD-r²SCAN is a dielectric-dependent global hybrid on r²SCAN, whose 24.8% of exact exchange is the inverse of r²SCAN's optical permittivity. Each relaxed cell was searched for lower electronic states, with an open shell's net spin held. A strained one starts from the unstrained structure and magnetic order, so another form may come lower under strain. Dipoles come from the stress less the perfect supercell's, averaged over the defect's own symmetry. Charged formation energies have Kumagai and Oba's correction, with r²SCAN's static permittivity and its slope in the strain. Their dipoles take the band edge's own slope, in place of the program's estimated offset.", "known_error": "Against measurements, and as a share of their mean size, HSE06 missed the volumes of 12 dopants in Si, Ge, GaAs and diamond by 20% on average, the pressure shifts of 16 levels in Si, Ge, GaAs and InP by 19%, and the traceless dipoles of 6 defects in Si and diamond by 26%, with every clear sign right. Most of those levels' shifts are largely the band's own. No other host was checked, and so no oxide or nitride.", "definitions": "Strain and stress are positive in tension. The conventional cell's a lies along x and its b in the plane of x and y, and tensors are listed as xx, yy, zz, yz, xz and xy. The elastic dipole is minus the formation energy's slope in the strain, with the atoms' chemical potentials fixed. The relaxation volume is that energy's slope in the pressure, where 1 Å³ is 6.24 meV/GPa. It's the crystal's change of volume at a fixed number of sites. An atom's listed neighbours are only its nearest, and may leave out bonds that are over about a tenth longer. A charged defect's values depend on where its electrons go, and have the Fermi level tied to the valence band's top unless they name the conduction band. Where a strain splits either edge, dipoles and slopes take its mean, while the series takes the highest valence state and the lowest conduction one. Under biaxial strain the crystal is a film on the named plane with a free face, and under uniaxial stress a bar along the named direction with free sides, both by linear elasticity. Slopes are for the printed orientation under each equivalent plane or direction. The series takes at each sign the one that lowers the energy most, as if the defect could turn. Each charge is oriented and turned by itself, so the difference of two charges' printed slopes needn't be a level's. The values hold only for the printed form and its copies under the host's symmetry. Any form on an unlike site or along an unlike bond wasn't strained, though it can lie close in energy and have slopes of the other sign.", "notes": ["At the charge 0: Another spin lay close in the search, so the spin is uncertain.", "By the search it can also take the charge +1, at which it wasn't strained.", "All the methods share a supercell and k-point that needn't have the host's symmetry. Where an unpaired electron has nearly equal orbitals to choose from, that can pick one or turn the dipole.", "In r²SCAN the program doubted the state or energy of the charge 0 (changed_orbitals).", "In HSE06 a first series tipped the charge 0 into a form that is 0.11 eV lower even without strain, and all its values are for that form."], "host_crystal": {"space_group": "P6_3/m", "a_b_c_Å": {"HSE06": [7.598, 7.598, 2.903], "DD-r²SCAN": [7.566, 7.566, 2.892], "r²SCAN": [7.605, 7.605, 2.906]}, "volume_per_atom_Å3": {"HSE06": 10.36, "DD-r²SCAN": 10.24, "r²SCAN": 10.4}, "bulk_modulus_GPa": {"HSE06": 257, "DD-r²SCAN": 269, "r²SCAN": 254}, "elastic_constants_in_HSE06_GPa": {"C11": 439, "C12": 199, "C13": 116, "C33": 571, "C44": 109, "C66": 120}, "band_gap_eV": {"HSE06": 5.78, "DD-r²SCAN": 7.01, "r²SCAN": 4.99}, "gap_under_pressure_meV_per_GPa": {"HSE06": 13.8, "DD-r²SCAN": 14.1, "r²SCAN": 14.4}, "dipole_to_add_per_unit_charge_for_the_conduction_band_in_HSE06_eV": [-4.3, -4.3, 21.1, 0.0, 0.0, 0.0]}, "states": [{"charge": 0, "net_spin_μB": 4, "structure_in_HSE06": {"point_group_within_0.04_Å": "m", "in_words": "One Fe has 4 N at 1.86 to 1.92 Å, and lies on a site of Si, which in the perfect crystal has 4 neighbours at a mean 1.73 Å. The largest moments, in μB, are 3.92 on Fe, -0.46 on N, 0.19 on N and 0.17 on N.", "nearest_atoms_Å": ["Fe 0.00 0.00 0.00", "N -0.02 0.97 -1.59", "N -0.02 0.97 1.59", "N -1.48 -1.17 0.00", "N 1.50 -1.20 0.00"]}, "Bader_charges_and_volumes_in_HSE06": "Fe +1.67 e and 8.9 Å³; the perfect host's N -2.39 e and 15.7 Å³; the perfect host's Si +3.19 e and 3.2 Å³", "elastic_dipole_eV": {"HSE06": [10.7, 15.2, 10.0, 0.0, 0.0, -1.0], "DD-r²SCAN": [11.4, 16.4, 11.1, 0.0, 0.0, -1.1], "r²SCAN": [4.5, 9.7, 10.2, 0.0, 0.0, 1.3]}, "relaxation_volume_Å3": {"HSE06": 7.5, "DD-r²SCAN": 7.8, "r²SCAN": 5.1}, "slopes_of_the_formation_energy": {"meV_per_%_of_biaxial_strain": {"(0 0 1)": {"HSE06": -218, "DD-r²SCAN": -233, "r²SCAN": -101}}, "meV_per_%_of_strain_under_uniaxial_stress": {"[1 0 0]": {"HSE06": -31, "DD-r²SCAN": -32, "r²SCAN": 8}, "[1 1 0]": {"HSE06": -67, "DD-r²SCAN": -71, "r²SCAN": -64}, "[0 1 0]": {"HSE06": -92, "DD-r²SCAN": -98, "r²SCAN": -32}}}}, {"charge": -1, "net_spin_μB": 5, "structure_in_HSE06": {"point_group_within_0.04_Å": "m", "in_words": "One Fe has 4 N at 1.89 to 1.90 Å, and lies on a site of Si, which in the perfect crystal has 4 neighbours at a mean 1.73 Å. The largest moments, in μB, are 4.01 on Fe, 0.17 on N, 0.16 on N and 0.15 on N.", "nearest_atoms_Å": ["Fe 0.00 0.00 0.00", "N -0.03 0.99 -1.61", "N -0.03 0.99 1.61", "N 1.48 -1.19 0.00", "N -1.51 -1.14 0.00"]}, "Bader_charges_and_volumes_in_HSE06": "Fe +1.67 e and 8.9 Å³", "elastic_dipole_eV": {"HSE06": [9.5, 13.3, 14.9, 0.0, 0.0, -0.7], "DD-r²SCAN": [9.9, 14.0, 15.7, 0.0, 0.0, -0.8], "r²SCAN": [9.3, 13.2, 14.5, 0.0, 0.0, -0.7]}, "relaxation_volume_Å3": {"HSE06": 7.8, "DD-r²SCAN": 7.8, "r²SCAN": 7.7}, "relaxation_volume_with_the_Fermi_level_at_the_conduction_band_Å3": {"HSE06": 5.6, "DD-r²SCAN": 5.6, "r²SCAN": 5.4}, "slopes_of_the_formation_energy": {"meV_per_%_of_biaxial_strain": {"(0 0 1)": {"HSE06": -167, "DD-r²SCAN": -176, "r²SCAN": -167}}, "meV_per_%_of_strain_under_uniaxial_stress": {"[1 0 0]": {"HSE06": -21, "DD-r²SCAN": -22, "r²SCAN": -20}, "[1 1 0]": {"HSE06": -53, "DD-r²SCAN": -55, "r²SCAN": -53}, "[0 1 0]": {"HSE06": -71, "DD-r²SCAN": -75, "r²SCAN": -72}}}}, {"charge": -2, "net_spin_μB": 4, "structure_in_HSE06": {"point_group_within_0.04_Å": "m", "in_words": "One Fe has 4 N at 1.94 to 1.97 Å, and lies on a site of Si, which in the perfect crystal has 4 neighbours at a mean 1.73 Å. The largest moments, in μB, are 3.47 on Fe.", "nearest_atoms_Å": ["Fe 0.00 0.00 0.00", "N 0.83 0.53 1.67", "N -0.33 -1.92 0.00", "N 0.83 0.53 -1.67", "N -1.81 0.78 0.00"]}, "Bader_charges_and_volumes_in_HSE06": "Fe +1.29 e and 10.1 Å³", "elastic_dipole_eV": {"HSE06": [15.0, 15.1, 20.9, 0.0, 0.0, 2.7], "DD-r²SCAN": [15.6, 15.9, 22.1, 0.0, 0.0, 2.9], "r²SCAN": [14.1, 14.6, 20.2, 0.0, 0.0, 2.7]}, "relaxation_volume_Å3": {"HSE06": 10.5, "DD-r²SCAN": 10.6, "r²SCAN": 10.2}, "relaxation_volume_with_the_Fermi_level_at_the_conduction_band_Å3": {"HSE06": 6.1, "DD-r²SCAN": 6.1, "r²SCAN": 5.6}, "slopes_of_the_formation_energy": {"meV_per_%_of_biaxial_strain": {"(0 0 1)": {"HSE06": -215, "DD-r²SCAN": -227, "r²SCAN": -206}}, "meV_per_%_of_strain_under_uniaxial_stress": {"[1 0 0]": {"HSE06": -61, "DD-r²SCAN": -63, "r²SCAN": -56}, "[1 1 0]": {"HSE06": -96, "DD-r²SCAN": -102, "r²SCAN": -95}, "[0 1 0]": {"HSE06": -29, "DD-r²SCAN": -31, "r²SCAN": -28}}}}], "levels": [{"transition": "(0/-1)", "above_the_valence_band_eV": {"HSE06": 0.75, "DD-r²SCAN": 1.27, "r²SCAN": 0.58}, "growth_of_its_distance_from_the_valence_band_meV_per_GPa": {"HSE06": 2, "DD-r²SCAN": 0, "r²SCAN": 17}, "growth_of_its_distance_from_the_conduction_band_meV_per_GPa": {"HSE06": 12, "DD-r²SCAN": 14, "r²SCAN": -2}}, {"transition": "(-1/-2)", "above_the_valence_band_eV": {"HSE06": 3.71, "DD-r²SCAN": 4.42, "r²SCAN": 3.34}, "growth_of_its_distance_from_the_valence_band_meV_per_GPa": {"HSE06": 17, "DD-r²SCAN": 17, "r²SCAN": 15}, "growth_of_its_distance_from_the_conduction_band_meV_per_GPa": {"HSE06": -3, "DD-r²SCAN": -3, "r²SCAN": -1}}], "agreement_of_the_methods": "Each of the defect's volumes and slopes has 3 methods. Of the 20 that aren't close to zero, they differ on the sign of 2 (the uniaxial slope for the charge 0 on [1 0 0] and the shift of (0/-1) from the conduction band), and their range is a median 9% of the largest size. They agree on the order of the charges' volumes. With r²SCAN in a supercell of 336 sites with its own shape and k-point, the relaxation volume of the charge 0 is 5.1 Å³ against 5.1, which differs by 0% of the host's volume per atom. Its dipole's components change by up to 0.1 eV and its principal values by 0.0, of at most 10.2. With r²SCAN in a supercell of 336 sites with its own shape and k-point, the relaxation volume of the charge -1 is 7.8 Å³ against 7.7, which differs by 0% of the host's volume per atom. Its dipole's components change by up to 0.1 eV and its principal values by 0.1, of at most 14.5. With r²SCAN in a supercell of 336 sites with its own shape and k-point, the relaxation volume of the charge -2 is 10.2 Å³ against 10.2, which differs by 1% of the host's volume per atom. Its dipole's components change by up to 0.2 eV and its principal values by 0.1, of at most 20.2.", "series_in_HSE06": {"hydrostatic_pressure": {"volume_change_%": [-1.5, 0.0, 1.5], "pressure_GPa": [3.96, 0.0, -3.74], "band_gap_eV": [5.837, 5.784, 5.731], "charge_0": {"change_in_formation_energy_meV": [180, 0, -180], "mean_distance_from_Fe_to_its_4_nearest_N_Å": [1.872, 1.883, 1.894]}, "charge_-1": {"change_in_formation_energy_meV": [188, 0, -186], "mean_distance_from_Fe_to_its_4_nearest_N_Å": [1.883, 1.893, 1.903]}, "charge_-2": {"change_in_formation_energy_meV": [252, 0, -253], "mean_distance_from_Fe_to_its_4_nearest_N_Å": [1.94, 1.951, 1.962]}, "(0/-1)_above_the_valence_band_eV": [0.755, 0.747, 0.741], "(-1/-2)_above_the_valence_band_eV": [3.774, 3.71, 3.643]}, "biaxial_strain_on_(0 0 1)": {"strain_%": [-2.0, -1.0, 0.0, 1.0, 2.0], "stress_GPa": [-12.24, -6.02, 0.0, 5.8, 11.34], "volume_change_per_unit_strain": 1.59, "band_gap_eV": [5.433, 5.61, 5.784, 5.918, 5.763], "rise_of_the_valence_top_beyond_its_mean_slope_meV": [2, 1, 0, 1, 4], "charge_0": {"change_in_formation_energy_meV": [403, 210, 0, -226, -468], "mean_distance_from_Fe_to_its_4_nearest_N_Å": [1.862, 1.872, 1.883, 1.894, 1.906]}, "charge_-1": {"change_in_formation_energy_meV": [313, 162, 0, -171, -352], "mean_distance_from_Fe_to_its_4_nearest_N_Å": [1.875, 1.884, 1.893, 1.903, 1.914]}, "charge_-2": {"change_in_formation_energy_meV": [390, 205, 0, -227, -479], "mean_distance_from_Fe_to_its_4_nearest_N_Å": [1.93, 1.94, 1.951, 1.962, 1.974]}, "(0/-1)_above_the_valence_band_eV": [0.658, 0.699, 0.747, 0.803, 0.863], "(-1/-2)_above_the_valence_band_eV": [3.787, 3.753, 3.71, 3.654, 3.583]}, "uniaxial_stress_along_[1 0 0]_unless_another_is_named": {"strain_%": [-1.0, 0.0, 1.0], "stress_GPa": [-3.38, 0.0, 3.43], "volume_change_per_unit_strain": 0.46, "band_gap_eV": [5.732, 5.784, 5.831], "charge_0": {"direction": ["[1 0 0]", null, "[0 1 0]"], "change_in_formation_energy_meV": [26, 0, -94], "mean_distance_from_Fe_to_its_4_nearest_N_Å": [1.882, 1.883, 1.888]}, "charge_-1": {"direction": ["[1 0 0]", null, "[0 1 0]"], "change_in_formation_energy_meV": [15, 0, -74], "mean_distance_from_Fe_to_its_4_nearest_N_Å": [1.892, 1.893, 1.897]}, "charge_-2": {"direction": ["[0 1 0]", null, "[1 1 0]"], "change_in_formation_energy_meV": [18, 0, -102], "mean_distance_from_Fe_to_its_4_nearest_N_Å": [1.95, 1.951, 1.956]}, "(0/-1)_above_the_valence_band_eV": [0.736, 0.747, 0.768], "(-1/-2)_above_the_valence_band_eV": [3.713, 3.71, 3.682]}}, "run_times": ["HSE06 relaxation and search for lower states of the perfect supercell, in the DFT code (168 atoms): 25 s on one H200.", "HSE06 relaxation and search for lower states, in the DFT code, 3 runs (168 atoms): 2,206 to 4,236 s each on 8 vCPUs (AMD EPYC 9755).", "HSE06 relaxations and searches for lower states under strain of the perfect supercell, in the DFT code, 4 runs (168 atoms): 36 to 72 s each on one H200.", "HSE06 relaxations and searches for lower states under strain of the perfect supercell, in the DFT code (168 atoms): 38 s on one H100.", "HSE06 relaxations and searches for lower states under strain, in the DFT code, 3 runs (168 atoms): 13,043 to 29,573 s each on 8 vCPUs (Intel Xeon).", "HSE06 relaxation and search for lower states, in the DFT code (168 atoms): 30 s on one H100.", "HSE06 relaxations and searches for lower states under strain, in the DFT code (168 atoms): 181 s on one H100.", "DD-r²SCAN relaxation and search for lower states of the perfect supercell, in the DFT code (168 atoms): 33 s on one H100.", "DD-r²SCAN relaxation and search for lower states, in the DFT code, 3 runs (168 atoms): 32 to 85 s each on one H100.", "r²SCAN relaxation and search for lower states of the perfect supercell, in the DFT code (168 atoms): 95 s on 8 vCPUs (AMD EPYC).", "r²SCAN relaxation and search for lower states, in the DFT code, 3 runs (168 atoms): 291 to 801 s each on 8 vCPUs (AMD EPYC, Intel Xeon).", "r²SCAN relaxation and search for lower states of the perfect supercell, in the DFT code (336 atoms): 179 s on 16 vCPUs (AMD EPYC).", "r²SCAN relaxation and search for lower states, in the DFT code, 3 runs (336 atoms): 633 to 929 s each on 16 vCPUs (AMD EPYC 9755)."]}